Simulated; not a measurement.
{"formula": "BiIr4S8", "space_group": "C2/m", "property": "orbital make-up of the electronic states", "method": {"name": "r²SCAN, with Löwdin's projections of the states", "program": "our DFT code", "known_error": "In our tests on 61 crystals, our DFT code and VASP agreed within 0.05 eV on a centre and 1 point on a share nine times in ten, but another choice of orbitals often changes a share by 10 to 60% of itself, and typically moves a centre by 0.1 eV, or by 0.3 for an early metal's d and 0.7 for a metal's p."}, "notes": ["Our DFT code projects the states on free atoms' orbitals, made orthogonal by Löwdin's method, and our own script averages over energy, so counts and shares are approximate.", "A shell's centre is the mean energy of the middle 80% of its filled states, over all its element's atoms, and its marks are the means around their 10% and 90% points. Its count includes its share of the bonds, so a formally empty shell has one too.", "Energies are from the Fermi level, and states are counted down to −12 eV, or −17 for Bi 6s, Bi 6p and S 3p. A shell may have gaps between its marks, so its centre is a mean and needn't be a level. Weight in a distant band can pull a mark far out, and the centre too.", "Densities of states are of both spins, and are converged to about 5%, except beside narrow peaks and in dips. Those at the Fermi level are averaged over about 0.1 eV, so beside a steep edge they take in its tail.", "The rest of the states lies in shells that aren't named, such as most elements' outer s, or in no orbital, as between the atoms. Most metals' empty p shells aren't projected on, so their neighbours' counts and shares take in part of that weight.", "These states are calculated without spin–orbit coupling, which would split Bi 6p and Ir 5d."], "structure": {"cell": {"a": 15.509, "b": 3.562, "c": 10.868, "beta": 127.84}, "sites": [["Bi", "2a", 0, 0, 0], ["Ir", "4i", 0.1593, 0, 0.8189], ["Ir", "4i", 0.3684, 0, 0.5364], ["S", "4i", 0.1006, 0, 0.569], ["S", "4i", 0.1691, 0, 0.3517], ["S", "4i", 0.2124, 0, 0.078], ["S", "4i", 0.4573, 0, 0.232]], "relaxed_in": "r²SCAN", "starting_structure": "a guess, made by putting other elements into another crystal's structure, and relaxing or resizing it with learned potentials"}, "values": {"filled_shells": {"Bi 6s": {"electrons_per_atom": 2.0, "centre_eV": -10.9, "lower_mark_eV": -12.8, "upper_mark_eV": -6.3}, "Bi 6p": {"electrons_per_atom": 2.5, "centre_eV": -3.33, "lower_mark_eV": null, "upper_mark_eV": -0.8}, "Ir 5d": {"electrons_per_atom": 7.5, "centre_eV": -3.57, "lower_mark_eV": -6.7, "upper_mark_eV": -1.3}, "S 3p": {"electrons_per_atom": 4.4, "centre_eV": -4.65, "lower_mark_eV": -7.4, "upper_mark_eV": -1.4}}, "states_at_the_fermi_level_per_eV_per_atom": 0.035, "mean_states_per_eV_per_atom_in_ranges_from_the_fermi_level": {"−1.5 to 0 eV": 0.44, "−0.3 to 0 eV": 0.04, "0 to 0.3 eV": 0.035, "0 to 1.5 eV": 0.27}, "shares_at_the_fermi_level_percent": {"Bi 6p": 54, "S 3p": 23, "Ir 5d": 16, "Bi 6s": 1, "the rest": 6}, "states_at_the_fermi_level_per_eV_per_atom_of_its_element": {"Bi 6s": 0.006, "Bi 6p": 0.25, "Ir 5d": 0.018, "S 3p": 0.013}}, "ground_state": {"method": "r²SCAN", "program": "our DFT code", "energy_above_hull_meV_per_atom": 0, "magnetic_order": "none"}, "notes_on_the_results": {"notes": ["Part of Bi 6p lies far down, among the s bands, which pull its lower mark down to −9.7 eV, so that isn't given as a value.", "Within 1.5 eV of the Fermi level the density of states, per eV and atom and averaged over about 0.1 eV, is highest (0.91) at −1.15 eV. Within 1.5 eV of the Fermi level it is lowest (0.035) at +0.15 eV.", "The remaining notes are on the crystal's structure and ground state.", "The crystal's relaxation began in space group C2 with 13 atoms in the primitive cell, and ended within 0.03 Å of the higher symmetry of space group C2/m."]}, "run_times": {"this_property": ["Our DFT code, r²SCAN single point with density of states (13 atoms, 11×11×11 k-mesh, 19×19×19 k-mesh for the density of states): 9.4 min on 16 vCPUs (AMD EPYC)."]}}